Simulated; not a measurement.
{"material": "Pm-3n V₃Sb(100) on P4₂/mnm SnO₂(100)", "family": "metals on semiconductors and insulators", "design": {"substrate": "SnO2", "film": "V3Sb", "fit": 1}, "method": "One abrupt interface between two stoichiometric slabs in vacuum, at 0 K, with the film strained to the substrate. Indices are on the axes of each space group's standard setting. Each crystal was relaxed beforehand in r²SCAN+rVV10 in VASP. The learned potential PET-MAD ranked its faces and endings, and with D3 chose the arrangement, and but for magnetic metals and some other magnets set the film's thinning and inner displacements and each slab's far face, which DFT holds as they are. r²SCAN+rVV10 in our DFT code (PAW, 480 eV, dipole correction) relaxed up to 6 Å on each side of the interface, and the same atoms of each slab alone, for up to three pairs of endings. The values are those of the pair with the highest work of separation less the cost of its two cuts, which is the potential's less what the bare slabs gain in DFT. Band edges are those of the unstrained bulk crystals in HSE06, plus any spin–orbit shift from r²SCAN in VASP, lined up by the atoms' potentials in each slab's middle, and followed to the interface along any field there.", "check_against_measurements": {"summary": "The barriers were compared with published measurements on 249 pairs, whatever face was measured and with a pair's two barriers related by its measured gap, and were 0.45 eV off for electrons and 0.53 for holes (root mean square), with the largest misses on wide gaps. Their differences between two substrates under one metal beat predicting none, though for electrons only narrowly without the gaps of over 5 eV, but those between two metals on one substrate didn't: they were 0.44 eV off against 0.38, though 70% of those measured at 0.2 eV or more had the right sign. The works were compared with those of 62 pairs, mostly from liquid drops on ceramics or glass and then raised by 28% (the median by which the solid metals' calculated surface energies exceed their liquids' measured surface tensions), and were 0.76 J/m² too high on average, most of all on nitrides, SiC and diamond, and their differences were worse than predicting none (1.04 against 0.54 J/m²). The dipole is unchecked. Where two metals' barriers were calculated to differ by 0.65 eV or more, the measured difference was typically a third of that, so a ranking of metals is the calculation's, and may not hold in real contacts. The 25 electron barriers that were calculated at 0.6 eV or less, with 1.5 eV or more for holes, were 0.5 eV too low on average. About a fifth of the library was added after this comparison: most of its magnets, ordered alloys and semimetals, every crystal of over 24 atoms, and those with Pr, Nd or a noble gas. Eleven electron barriers with those metals, seven of them Cr's, were then 0.77 eV off, or 0.43 without Cr on BN, which was 2.2 eV too low. Three more were stopped unfinished.", "properties": {"electron barrier": {"bar": "missed, with an error in a change of substrate of 0.63 eV, against a bar of 0.40 and 1.31 for predicting no change", "least_change_taken_as_resolved": "0.65 eV"}, "hole barrier": {"bar": "missed, with an error in a change of substrate of 0.80 eV, against a bar of 0.40 and 1.71 for predicting no change", "least_change_taken_as_resolved": "0.8 eV"}}, "failed": {"a barrier's change between two metals on one substrate": "an error of 0.44 eV, against a bar of 0.40 and 0.38 for predicting no change", "work of separation": "an error in a change of 1.04 J/m², against a bar of 0.45 and 0.54 for predicting no change"}}, "known_limit": "Against measurements of liquid metals on crystals with a gap, this method's works of separation did worse than predicting no change. They are those of ideal, clean faces, and can be many times the measured ones, above all on diamond, SiC and nitrides.", "warnings": ["Nothing tests how far the two crystals would react in time, or whether this interface could be grown. Other faces, endings or oxygen contents can give very different values."], "caution": "Some of these results are doubtful; see the notes after them.", "substrate": {"formula": "SnO2", "space_group": "P4_2/mnm", "lattice_lengths_A": [4.752, 4.752, 3.205], "face": "(100)", "cells_in_the_ending": 1, "outer_planes_before_relaxing": "O, Sn at 0.9 Å, O at 1.8 Å, O at 2.4 Å", "on_the_relaxed_bare_face": "each element's outermost atom lies at a depth of 0.0 Å for O and 1.0 Å for Sn", "hse06_gap_eV": 2.85, "r2scan_rvv10_gap_without_spin_orbit_coupling_eV": 1.75, "spin_orbit_coupling_included": true, "bare_ionisation_energy_eV": 9.29, "bare_electron_affinity_eV": 6.43}, "film": {"formula": "V3Sb", "space_group": "Pm-3n", "lattice_lengths_A": [4.899, 4.899, 4.899], "face": "(100)", "cells_in_the_ending": 1, "outer_planes_before_relaxing": "V, V₂Sb at 1.2 Å, V at 2.4 Å", "on_the_relaxed_bare_face": "each element's outermost atom lies at a depth of 0.0 Å for V and 1.0 Å for Sb", "note": "The lattice lengths are the unstrained crystal's, and the bare levels the strained film's.", "bare_work_function_eV": 3.47}, "fit": "2 cells of V₃Sb(100) on 3 of SnO₂(100), with [010] along [010], in 45.7 Å² and 112 atoms; the film is strained by −1.9% and −3.0% in the plane and +1.4% along its normal", "values": {"electron_barrier_eV": -0.49, "hole_barrier_eV": 3.35, "work_of_separation_J_per_m2": 3.91, "shortest_distance_across_A": 1.79, "interface_dipole_eV": -2.47}, "standard_errors": {"electron_barrier_eV": 0.49, "hole_barrier_eV": 0.49, "interface_dipole_eV": 0.49}, "definitions": {"electron_barrier_eV": "The substrate's conduction edge less the Fermi level.", "hole_barrier_eV": "The Fermi level less the substrate's valence edge.", "work_of_separation_J_per_m2": "The energy to part the interface into two relaxed slabs, with the film still strained.", "shortest_distance_across_A": "The shortest distance between an atom of the substrate and one of the film.", "interface_dipole_eV": "How far joining raises the film's levels against the substrate's, from where a common vacuum level puts them.", "standard_errors": "Rough allowances for tied endings, a field in a slab, charge in r²SCAN's bands or a semimetal's gap on the k-mesh. They aren't statistical, and leave out the method's own error."}, "search": ["the learned potential PET-MAD, with D3's dispersion, relaxed 32 placings of 2 pairs of endings, and has a work of separation of 3.93 J/m² for this one", "SnO₂ ends, before relaxing and in one cell of its face, in O, Sn at 0.9 Å, O at 1.8 Å, O at 2.4 Å", "V₃Sb ends, before relaxing and in one cell of its face, in V, V₂Sb at 1.2 Å, V at 2.4 Å"], "other_endings": ["in the same DFT with V₃Sb ending in V₂Sb, V at 1.2 Å, V₂Sb at 2.4 Å, which ranks 1.59 J/m² behind: electron barrier −0.76 eV, hole barrier 3.61 eV, dipole −1.35 eV and work of separation 2.32 J/m², with a bare work function of 4.32 eV for V₃Sb and V–O nearest across (its joined cell's furthest atom, of O, moved 0.78 Å; less sure, for charge in r²SCAN's own bands and a negative barrier)"], "bonding": "shortest distance across 1.79 Å (V–O, the film's atom first); contacts within 1.17 times their covalent radii and 0.7 Å of both atoms' shortest: V–O 19.7 per nm² at 1.79–2.02 Å", "structure": {"cell_A": [[0.0, 4.752, 0.0], [-9.614, 0.0, 0.0], [0.0, 0.0, 44.8]], "symbols": "O Sn O O Sn O O Sn O O Sn O O Sn O O Sn O O Sn O O Sn O O Sn O O Sn O O Sn O O Sn O O Sn O O Sn O O Sn O O Sn O O Sn O O Sn O O Sn O O Sn O O Sn O O Sn O O Sn O O Sn O V V Sb V V V Sb V V V Sb V V V Sb V V V Sb V V V Sb V V V Sb V V V Sb V V V Sb V V V Sb V", "substrate_atoms": 72, "positions_from_the_learned_potential_A": [[-6.41, 1.73, 6.71], [-4.81, 2.32, 7.74], [-6.41, 3.43, 8.6], [-4.81, 0.97, 9.26], [-6.41, 0.01, 10.15], [-4.81, 3.82, 11.05], [-6.41, 1.45, 11.6], [-4.81, 2.38, 12.52], [-6.41, 3.3, 13.44], [-4.81, 0.92, 13.97], [-6.41, 0.0, 14.89], [-4.81, 3.83, 15.82], [-6.41, 1.45, 16.35], [-4.81, 2.38, 17.27], [-6.41, 3.3, 18.19], [-4.81, 0.92, 18.72], [-6.41, 0.0, 19.65], [-4.81, 3.87, 20.61], [-6.42, 1.45, 21.12], [-4.81, 2.36, 21.98], [-6.39, 3.26, 22.98], [-4.8, 0.94, 23.54], [-6.41, 4.73, 24.4], [-4.8, 3.0, 26.61], [-3.21, 1.73, 6.71], [-1.6, 2.32, 7.74], [-3.2, 3.43, 8.6], [-1.6, 0.97, 9.26], [-3.21, 0.01, 10.15], [-1.6, 3.82, 11.05], [-3.2, 1.45, 11.6], [-1.6, 2.38, 12.52], [-3.2, 3.3, 13.44], [-1.6, 0.92, 13.97], [-3.2, 0.0, 14.89], [-1.6, 3.83, 15.82], [-3.2, 1.45, 16.35], [-1.6, 2.38, 17.27], [-3.2, 3.3, 18.19], [-1.6, 0.92, 18.72], [-3.2, 0.0, 19.65], [-1.6, 3.86, 20.61], [-3.2, 1.46, 21.1], [-1.6, 2.39, 22.01], [-3.22, 3.24, 22.98], [-1.63, 0.83, 23.37], [-3.19, 4.74, 24.37], [-1.56, 2.35, 25.63], [-0.0, 1.73, 6.71], [-8.01, 2.32, 7.74], [-9.61, 3.43, 8.6], [-8.01, 0.97, 9.26], [-0.0, 0.01, 10.15], [-8.01, 3.82, 11.05], [-9.61, 1.45, 11.6], [-8.01, 2.38, 12.52], [0.0, 3.3, 13.44], [-8.01, 0.92, 13.97], [0.0, 0.0, 14.89], [-8.01, 3.83, 15.82], [0.0, 1.45, 16.35], [-8.01, 2.38, 17.27], [0.0, 3.3, 18.19], [-8.01, 0.92, 18.72], [0.0, 0.0, 19.65], [-8.02, 3.86, 20.62], [-9.61, 1.46, 21.13], [-8.02, 2.39, 22.02], [-9.61, 3.24, 23.08], [-7.98, 0.92, 23.5], [-0.01, 0.1, 24.44], [-8.54, 3.02, 26.34], [-4.65, 4.01, 37.75], [-4.65, 1.98, 37.75], [-2.24, 0.62, 38.09], [-2.24, 2.99, 36.68], [-3.4, 0.61, 35.47], [-1.08, 0.61, 35.47], [-4.64, 2.99, 35.31], [-2.24, 2.99, 34.19], [-4.65, 4.16, 32.93], [-4.64, 1.82, 32.93], [-2.24, 0.61, 32.93], [-2.2, 2.99, 31.68], [-3.41, 0.61, 30.47], [-1.08, 0.57, 30.47], [-4.63, 2.99, 30.55], [-2.27, 2.95, 29.14], [-4.76, 4.26, 28.21], [-4.68, 1.84, 28.16], [-2.28, 0.56, 27.99], [-2.88, 3.1, 26.64], [-9.45, 4.01, 37.75], [-9.45, 1.98, 37.75], [-7.05, 0.62, 38.09], [-7.05, 2.99, 36.68], [-8.21, 0.61, 35.47], [-5.89, 0.61, 35.47], [-9.45, 2.99, 35.31], [-7.05, 2.99, 34.19], [-9.45, 4.16, 32.93], [-9.45, 1.82, 32.93], [-7.05, 0.61, 32.93], [-7.08, 3.0, 31.71], [-8.23, 0.58, 30.52], [-5.89, 0.63, 30.48], [-9.45, 2.95, 30.35], [-7.0, 3.16, 29.27], [-9.39, 4.13, 27.76], [-0.34, 1.98, 26.86], [-7.18, 0.82, 28.0], [-6.72, 3.22, 26.82]], "relaxed_positions_A": [[-6.41, 1.73, 6.71], [-4.81, 2.32, 7.74], [-6.41, 3.43, 8.6], [-4.81, 0.97, 9.26], [-6.41, 0.01, 10.15], [-4.81, 3.82, 11.05], [-6.41, 1.45, 11.6], [-4.81, 2.38, 12.52], [-6.41, 3.3, 13.44], [-4.81, 0.92, 13.97], [-6.41, 0.0, 14.89], [-4.81, 3.83, 15.82], [-6.41, 1.45, 16.35], [-4.81, 2.38, 17.27], [-6.41, 3.3, 18.19], [-4.81, 0.92, 18.72], [-6.41, 0.0, 19.65], [-4.81, 3.84, 20.58], [-6.41, 1.44, 21.1], [-4.8, 2.35, 21.99], [-6.38, 3.28, 22.94], [-4.8, 0.95, 23.55], [-6.41, 4.73, 24.41], [-4.81, 3.06, 26.69], [-3.21, 1.73, 6.71], [-1.6, 2.32, 7.74], [-3.2, 3.43, 8.6], [-1.6, 0.97, 9.26], [-3.21, 0.01, 10.15], [-1.6, 3.82, 11.05], [-3.2, 1.45, 11.6], [-1.6, 2.38, 12.52], [-3.2, 3.3, 13.44], [-1.6, 0.92, 13.97], [-3.2, 0.0, 14.89], [-1.6, 3.83, 15.82], [-3.2, 1.45, 16.35], [-1.6, 2.38, 17.27], [-3.2, 3.3, 18.19], [-1.6, 0.92, 18.72], [-3.2, 0.0, 19.65], [-1.6, 3.84, 20.59], [-3.2, 1.45, 21.08], [-1.59, 2.38, 22.02], [-3.22, 3.24, 22.95], [-1.63, 0.81, 23.33], [-3.17, 4.74, 24.39], [-1.57, 2.31, 25.67], [-0.0, 1.73, 6.71], [-8.01, 2.32, 7.74], [-9.61, 3.43, 8.6], [-8.01, 0.97, 9.26], [-0.0, 0.01, 10.15], [-8.01, 3.82, 11.05], [-9.61, 1.45, 11.6], [-8.01, 2.38, 12.52], [0.0, 3.3, 13.44], [-8.01, 0.92, 13.97], [0.0, 0.0, 14.89], [-8.01, 3.83, 15.82], [0.0, 1.45, 16.35], [-8.01, 2.38, 17.27], [0.0, 3.3, 18.19], [-8.01, 0.92, 18.72], [0.0, 0.0, 19.65], [-8.01, 3.85, 20.59], [-9.6, 1.47, 21.1], [-8.01, 2.39, 22.02], [-9.6, 3.25, 23.06], [-7.97, 0.93, 23.48], [-0.01, 0.11, 24.45], [-8.6, 3.1, 26.41], [-4.66, 4.05, 37.87], [-4.66, 2.01, 37.87], [-2.25, 0.65, 38.21], [-2.25, 3.03, 36.8], [-3.41, 0.65, 35.58], [-1.09, 0.65, 35.59], [-4.65, 3.03, 35.43], [-2.25, 3.03, 34.31], [-4.65, 4.2, 33.05], [-4.65, 1.86, 33.05], [-2.25, 0.65, 33.05], [-2.21, 3.02, 31.79], [-3.41, 0.67, 30.55], [-1.09, 0.6, 30.58], [-4.64, 3.05, 30.67], [-2.33, 2.96, 29.21], [-4.77, 4.29, 28.29], [-4.7, 1.89, 28.27], [-2.3, 0.56, 28.07], [-2.88, 3.06, 26.72], [-9.46, 4.05, 37.87], [-9.46, 2.01, 37.87], [-7.06, 0.65, 38.21], [-7.05, 3.03, 36.8], [-8.22, 0.65, 35.58], [-5.9, 0.65, 35.59], [-9.46, 3.03, 35.43], [-7.06, 3.03, 34.31], [-9.46, 4.2, 33.05], [-9.46, 1.86, 33.05], [-7.06, 0.65, 33.05], [-7.1, 3.04, 31.83], [-8.24, 0.61, 30.63], [-5.92, 0.68, 30.55], [-9.47, 2.97, 30.4], [-6.98, 3.14, 29.33], [-9.42, 4.15, 27.84], [-0.34, 1.93, 26.9], [-7.21, 0.81, 28.08], [-6.74, 3.2, 26.9]], "largest_force_eV_per_A": 0.067}, "notes_on_the_results": {"warnings": ["The Fermi level has reached r²SCAN's own conduction band, whose carriers hold it back, so the barriers are less sure. The edges are read just behind the relaxed atoms.", "A negative barrier's size isn't reliable, since the edges were corrected after the charge had settled, and the k-mesh misses the band's extremum. It means that there is little or no barrier, and that the other is about the gap.", "The joined cell has rearranged, moving an atom of O in SnO₂ by 1.6 Å and an atom of V in V₃Sb by 1.3 Å, and another search could end elsewhere.", "The crystals have begun to react or mix, and the values include that. These atoms have lost at least half of their shortest bonds to their own crystal, and are bonded to the other: 3 O of SnO₂ (from Sn to V)."]}, "run_times": ["structure search with the learned potential PET-MAD and D3 (112 atoms): 258 s on 16 vCPUs (Intel Xeon).", "r²SCAN+rVV10 potentials and edges of a bulk crystal in our DFT code (6 atoms): 6 s on 16 vCPUs (Intel Xeon).", "HSE06 band edges of a bulk crystal in our DFT code (6 atoms): 5 s on 16 vCPUs (AMD EPYC).", "r²SCAN+rVV10 relaxation of a slab in our DFT code, 5 runs (40 to 112 atoms): 59 to 402 s each on 16 vCPUs (AMD EPYC, Intel Xeon).", "r²SCAN+rVV10 single point of a slab in our DFT code, 5 runs (40 to 112 atoms): 87 to 286 s each on 16 vCPUs (AMD EPYC, Intel Xeon)."]}